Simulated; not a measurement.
{"property": "local vibrational modes of a defect", "host": "orthorhombic Si₂N₂O", "formula": "Si2N2O", "defect": "F on a site of O paired with an interstitial H", "symbol": "F_O–H_i", "charge": "-2", "space_group_of_the_host": "Cmc2_1", "series": ["Local modes of an interstitial H paired with another defect, in orthorhombic Si₂N₂O", "Local modes of F_O–H_i in orthorhombic Si₂N₂O, by charge", "Local modes of F_O–H_i(-2) across hosts"], "method": "Every value is calculated by DFT, and not measured, in the plane-wave PAW program VASP 6.6.1, and is in the meta-GGA r²SCAN unless it's under another method's name. The cell has 80 sites, on the lattice of r²SCAN in our DFT code, with one mean-value k-point, a cutoff of 500 eV and the PAW files F_GW_new, H_GW, N_GW_new, O_GW_new and Si. Its charge has a uniform background, and its forces no correction for that. Each run began with a rough one in PBEsol, from neutral atoms, whose mismatch in charge can set off a BRMIX warning there. The form and spin that it starts from were the lowest at this charge in HSE06, in a search of many sites, shapes and spins in our DFT code, on an earlier build, in which this charge is stable for some Fermi levels. That leaves out states whose carrier spreads into the host's bands. Such a search misses a lower form in about 4% of cases. r²SCAN relaxed that start, and moved each light atom (H#2 and F#1) by ±0.02 Å along three axes. The other force constants began as the perfect supercell's in r²SCAN, with guessed springs for new bonds. Those that a local mode needs were then calculated, by further moves along it, until at least 95% of it lay along calculated moves. That analysis is by our own code. To compare methods, the screened hybrid HSE06 and the GGAs PBEsol and RPBE were each set to relax the defect in that cell, and to move it there along the highest of those modes, up to three (only the highest of a degenerate set), allowing for a small change in their shape. All keep that one lattice. Each method's own would change its values. A stretch's anharmonic levels solve Schrödinger's equation on r²SCAN's curve along that mode alone. That leaves out its coupling to bends, rotation and the neighbours' own motion, which matters most for H between two atoms or in a strong hydrogen bond. There is no dispersion term, spin–orbit coupling, temperature or zero-point expansion of the lattice.", "lab_check": "For modes of H, r²SCAN passed a check against 43 measured lines, mostly stretches, in Si, Ge, III–V and II–VI compounds and oxides. Taking the anharmonic fundamental where one is given, it was 3.3% off on average and 12% at worst, and its changes between defects in one host were 15% off, with the right sign in all 61 that were over 3%. Ten of those stretches have only a harmonic value, which was 5% too high on average. With the same anharmonic shifts, HSE06 was about 4% off (mostly too high), PBEsol 6% (mostly too low) and RPBE 3%. For modes of heavier atoms, r²SCAN passed a check against 45 measured lines in semiconductors, with none in an oxide. It found no mode for one. Its harmonic values of the rest were 2.0% off on average and 9% at worst, and its changes between defects in one host were 8% off, with the right sign in 269 of the 270 that were over 3%. HSE06 was about 2% off, and PBEsol and RPBE 3 to 4% too low. Over both H and heavier atoms, 45 isotope shifts were 4.6% off. Most of the measured lines were read in abstracts, reviews and tables, and no mode in a gap of the host's bands was among them.", "known_error": "In 95 defects in oxides, nitrides and other crystals with wide gaps, a cell of about twice this size changed local modes by 0.5% on average and 2.6% at most, but for one that relaxed otherwise. A 2×2×2 k-mesh changed those of about 120 defects by 0.2% on average and 3% at most. Harder PAW files at 950 eV changed 115 defects' modes by 0.5% on average and 7% at most. Moving every atom changed three defects' by at most 0.2%. A mode near a band's edge can count as local in one cell and not in another, and one can be missed if it's weakly localised, above all in a gap, or if it lies mostly on a displaced neighbour. Under 1,000 cm⁻¹ HSE06's values, which come from its forces, are now and then rough. ", "definitions": "A local mode here lies outside the perfect crystal's phonon bands (over 1% above their top, or in a gap and 2.5% clear of them), and has at least 30% of its kinetic energy on the light atoms and their neighbours. The defect's other atoms may have modes of their own, which are given apart, and only where they were calculated and lie over 2% above the bands. The point group is that of the atoms within about 3 Å of the defect, to 0.05 Å. Modes that it makes degenerate are given as one, at their mean, since the cell's shape and its k-points can split them, and can lower the point group too. Wavenumbers are harmonic unless they're called anharmonic, and are for each element's commonest isotope. Whether a mode shows in infrared absorption or Raman scattering isn't calculated. A light atom's force constants and own wavenumbers are with every other atom held, along its three principal axes, and aren't lines of a spectrum. Its quartiles are those of the wavenumbers among which its kinetic energy along that axis is shared once all atoms move. Inside the host's bands these are rough, since they rest mostly on the perfect crystal's force constants, and are no sharp lines. A small v is a vacancy.", "notes": ["In the search r²SCAN preferred a somewhat different structure, so in r²SCAN this one may be metastable."], "structure_in_r²SCAN": {"shape": "One F lies between the sites, with 1 Si at 1.75 Å. One H lies between the sites, with 1 Si at 1.56 Å. A 2-fold site of O is empty, 1.63 Å from the F and 1.41 Å from the H. Those two atoms are 2.38 Å apart. Of the host's other atoms, these have drawn together: Si–Si from 3.14 to 2.37 Å.", "point_group": "C1", "atoms_Å": {"F#1": "0.000 0.000 0.000", "H#2": "-0.062 1.416 1.912", "Si#3": "-0.641 1.555 0.469"}, "largest_force_left_eV/Å": 0.005}, "electrons_in_r²SCAN": {"net_spin_μB": 0, "least_gap_within_one_spin_at_the_k_point_eV": 4.12, "energies_of_other_net_spins_above_it_unrelaxed_eV": {"2 μB": 3.87}}, "top_of_the_host's_phonon_bands_in_r²SCAN": "1209 cm⁻¹, from the force constants of a perfect cell of 160 sites. Those lack the long-range field of the longest longitudinal optical waves, which may lie higher, or in a gap. Without that field a gap among the optical bands can also close, and a mode in it then isn't listed.", "local_modes": [{"r²SCAN_wavenumber_cm⁻¹": 1792, "degeneracy": 1, "lies": "48% above the host's phonon bands", "motion": "It mainly stretches Si#3–H#2.", "shares_of_its_kinetic_energy": {"H#2": 0.97, "Si#3": 0.02}, "moves_for_a_longest_of_1": {"H#2": "0.23 -0.06 0.97"}, "changes_of_bonds_with_those_moves": {"H#2–Si#3": 1.02}, "isotopes_in_r²SCAN": [{"change": "D in place of H at H#2", "wavenumber_cm⁻¹": 1286, "shift_cm⁻¹": -505.3, "ratio_of_H's_to_D's": 1.393}], "anharmonic_in_r²SCAN": {"fundamental_cm⁻¹": 1740, "change_from_the_harmonic_%": -2.9, "first_overtone_cm⁻¹": 3432, "fundamental_with_D_cm⁻¹": 1259, "ratio_of_H's_to_D's": 1.382, "change_in_Si#3–H#2_in_Å_and_energy_in_eV": ["-0.348 1.272", "-0.174 0.236", "0.000 0.000", "0.174 0.142", "0.348 0.460", "0.523 0.862"], "notes": ["Of the terms that are left out, the neighbours' giving way to its mean pull would by itself lower it by roughly 2%."]}, "by_method_cm⁻¹": {"r²SCAN": 1792, "HSE06": 1802, "PBEsol": 1691, "RPBE": 1783}, "methods'_range_as_%_of_their_mean": 6.2}], "light_atoms_in_r²SCAN": [{"atom": "H#2", "neighbours_Å": {"Si#3": 1.561}, "principal_axes": [{"axis": "-0.23 0.06 -0.97", "force_constant_eV/Å²": 11.6, "own_wavenumber_cm⁻¹": 1769, "quartiles_cm⁻¹": [1790, 1790, 1790]}, {"axis": "0.97 -0.03 -0.23", "force_constant_eV/Å²": 4.53, "own_wavenumber_cm⁻¹": 1106, "quartiles_cm⁻¹": [1080, 1140, 1180]}, {"axis": "0.05 1.00 0.05", "force_constant_eV/Å²": 3.38, "own_wavenumber_cm⁻¹": 955, "quartiles_cm⁻¹": [880, 1010, 1020]}], "harmonic_zero_point_energy_saved_by_D_meV": 68}, {"atom": "F#1", "neighbours_Å": {"Si#3": 1.746}, "principal_axes": [{"axis": "-0.24 0.90 0.37", "force_constant_eV/Å²": 15.9, "own_wavenumber_cm⁻¹": 476, "quartiles_cm⁻¹": [320, 480, 550]}, {"axis": "0.97 0.24 0.04", "force_constant_eV/Å²": 6.17, "own_wavenumber_cm⁻¹": 297, "quartiles_cm⁻¹": [230, 260, 300]}, {"axis": "0.05 -0.37 0.93", "force_constant_eV/Å²": 3.74, "own_wavenumber_cm⁻¹": 231, "quartiles_cm⁻¹": [170, 180, 240]}]}], "bonds_by_method_Å": {"H#2–Si#3": {"r²SCAN": 1.561, "HSE06": 1.56, "PBEsol": 1.592, "RPBE": 1.567}, "F#1–Si#3": {"r²SCAN": 1.746, "HSE06": 1.738, "PBEsol": 1.759, "RPBE": 1.771}}, "host_crystal": {"primitive_cell_Å": ["0.0000 0.0000 4.8559", "4.4423 2.7505 0.0000", "-4.4423 2.7505 0.0000"], "supercell_matrices": {"80 sites": [[0, 2, 0], [1, -1, -2], [-2, 1, 0]]}}, "run_times": ["r²SCAN relaxation, force constants and local modes, in VASP, in the small cell (81 atoms): 1,940 s on 16 vCPUs (AMD EPYC).", "HSE06 relaxation and displacements, in VASP, in the small cell (81 atoms): 1,784 s on 32 vCPUs (AMD EPYC).", "PBEsol relaxation and displacements, in VASP, in the small cell (81 atoms): 427 s on 16 vCPUs (AMD EPYC).", "RPBE relaxation and displacements, in VASP, in the small cell (81 atoms): 570 s on 16 vCPUs (AMD EPYC).", "r²SCAN single point at another spin, in VASP, in the small cell (81 atoms): 83 s on 16 vCPUs (AMD EPYC)."]}